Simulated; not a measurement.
{"formula": "Sc2Ni2Rh4C", "space_group": "I4/mmm", "property": "plasma frequency and Fermi velocity", "method": {"name": "r²SCAN", "program": "The DFT code and BoltzTraP2 26.3.1", "known_error": "In our tests on 28 metals, its plasma frequencies missed the measured ones by 13% in the median and were mostly too high, most of all in the magnets Fe and FeSn, at 1.7 and 2.6 times the measured."}, "notes": ["BoltzTraP2 interpolated the bands from 405 irreducible k-points. The sums over the Fermi surface are at 300 K, without spin–orbit coupling. The plasma frequency is Drude's, unscreened. All electrons are taken to have one mean free path λ, which isn't calculated. Correlations that make electrons heavier are left out.", "These are the figures of the magnetic order that is given, and can change much with that order.", "The remaining notes are on the crystal's structure and ground state.", "r²SCAN can give a metal moments that are too large, or that the real one lacks, and can choose the wrong order."], "values": {"plasma_frequency_eV": 3.91, "rms_fermi_velocity_1e5_m_per_s": 3.87, "resistivity_times_mean_free_path_1e-16_ohm_m2": 13.5, "lowest_plasma_frequency_eV": 3.32, "highest_plasma_frequency_eV": 4.17, "resistivity_times_mean_free_path_along_best_axis_1e-16_ohm_m2": 12.3, "resistivity_times_mean_free_path_along_worst_axis_1e-16_ohm_m2": 16.9, "spin_polarisation_of_current_percent": -20}, "structure": {"cell": {"a": 5.628, "c": 7.484}, "sites": [["Sc", "4d", 0, 0.5, 0.25], ["Ni", "4e", 0, 0, 0.2546], ["Rh", "8h", 0.255, 0.255, 0], ["C", "2a", 0, 0, 0]], "relaxed_in": "r²SCAN", "starting_structure": "a guess, made by putting other elements into another crystal's structure, and relaxing or resizing it with learned potentials"}, "ground_state": {"method": "r²SCAN", "program": "dft", "energy_above_hull_meV_per_atom": 0, "magnetic_order": "ferromagnetic"}, "notes_on_the_results": {"notes": ["The plasma frequency is 4.17 eV in the ab plane and 3.32 along c, with a root mean square of 3.91.", "The resistivity times λ is 12.3 × 10⁻¹⁶ Ω m² in the ab plane and 16.9 along c, with a harmonic mean of 13.5.", "The mean plasma frequency is 2.47 eV for the majority spin and 3.02 eV for the minority spin, which add in squares. In these sums the two spins have 0.11 and 0.41 states per eV and atom, with root-mean-square velocities of 5.38 and 3.37 × 10⁵ m/s. With one relaxation time, the current's spin polarisation is 20%, in favour of the minority spin."]}, "run_times": {"this_property": ["r²SCAN single point with band energies, 5 runs (9 atoms, 9×9×9 k-mesh, spin-polarised): from 11 s (bands at 66 k-points) to 26 s (bands at 320 k-points) on 16 vCPUs (AMD EPYC), summing to 95 s.", "BoltzTraP2, band interpolation and Boltzmann transport, 3 runs (9 atoms, 18 bands): from 9 s (66 irreducible k-points) to 15 s (405 irreducible k-points) on 4 vCPUs (AMD EPYC), summing to 36 s.", "Together these used 28 vCPU-minutes."]}}